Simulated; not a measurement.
{"formula": "Fr2KPdF6", "space_group": "I4/mmm", "property": "effective masses", "method": {"name": "r²SCAN without spin–orbit coupling or phonons, as the bare bands' conductivity masses, averaged over each edge's carriers at 300 K", "program": "The DFT code and BoltzTraP2 26.3.1"}, "notes": ["A carrier's mass is the harmonic mean over directions.", "The distance to the next band is the least at one k-point, among the states within 0.1 eV of the edge.", "The masses are averaged over magnetic domains.", "Spin–orbit coupling on its heavy atoms can change the masses markedly.", "The moments are held in their order, which a real crystal may have lost at 300 K. Another order, even of nearly the same energy, can halve or double a heavy mass.", "Values are capped at 50 mₑ. A heavier mass is only rough, and the interpolation's noise can make it far too light.", "The remaining notes are on the crystal's structure and ground state.", "Rough estimates, from structures that learned potentials relaxed, put some other structures of this formula higher, and DFT didn't calculate them.", "Nearly all the compounds of Fr from which the hull is built are copies of like elements' compounds, so a missing competing phase is likelier than usual.", "r²SCAN can choose the wrong magnetic order, or give one to a crystal that really has none."], "caution": "Some of these results are doubtful; see the notes after them.", "values": {"electron_mass_mₑ": 40, "electron_masses_by_direction_mₑ": {"in the ab plane": 26, "along c": "over 50"}, "electron_density_of_states_mass_mₑ": 16, "effective_density_of_conduction_states_at_300_K_per_cm3": 1.7e+21, "distance_to_the_next_conduction_band_of_its_spin_eV": 0.47, "hole_mass_mₑ": "over 50", "hole_masses_by_direction_mₑ": {"in the ab plane": "over 50", "along c": "over 50"}, "hole_density_of_states_mass_mₑ": 23, "effective_density_of_valence_states_at_300_K_per_cm3": 2.8e+21, "distance_to_the_next_valence_band_of_its_spin_eV": 1.07}, "structure": {"cell": {"a": 6.434, "c": 9.513}, "sites": [["Fr", "4d", 0, 0.5, 0.25], ["K", "2a", 0, 0, 0], ["Pd", "2b", 0, 0, 0.5], ["F", "4e", 0, 0, 0.2693], ["F", "8h", 0.2835, 0.2835, 0]], "relaxed_in": "r²SCAN", "starting_structure": "a guess, made by putting other elements into another crystal's structure, with its cell estimated from like compounds, by learned potentials and a fit to DFT's volumes"}, "ground_state": {"method": "r²SCAN", "program": "dft", "energy_above_hull_meV_per_atom": 0, "magnetic_order": "antiferromagnetic"}, "notes_on_the_results": {"notes": ["Electrons: 26.5 mₑ in the ab plane and 4600 along c, with a harmonic mean of 39.7. Their density-of-states mass, with all bands and valleys, is 16.4 mₑ. At the edge's own wavevector, the next band of its spin lies 0.55 eV higher. Among the states within 0.1 eV of the edge, that vertical distance falls to about 0.47 eV.", "Holes: 130 mₑ in the ab plane and 69 along c, with a harmonic mean of 99. Their density-of-states mass, with all bands and valleys, is 23.4 mₑ. At the edge's own wavevector, the next band of its spin lies 1.10 eV lower. Among the states within 0.1 eV of the edge, that vertical distance falls to about 1.07 eV.", "The gap of these bands, 1.15 eV, is well under HSE06's, 2.92, so their edges may be other states than the real ones, or have other shapes.", "The magnetic cell is twice as large as the crystal's primitive cell. That folds the bands, so the next band can be the same one, brought from another wavevector.", "The remaining notes are on the crystal's structure and ground state.", "Without a U, the gap in r²SCAN of a compound with moments on an open d shell can be several times too narrow."], "on_the_method": {"known_error": "We have no test on magnets or on bands as narrow as its electrons' and holes', whose masses depend strongly on the functional, and whose real carriers often hop as small polarons."}}, "run_times": {"this_property": ["r²SCAN single point with band energies, 5 runs (20 atoms, 108 k-points, spin-polarised): from 21 s (bands at 2 k-points) to 2.6 min (bands at 320 k-points) on 16 vCPUs, summing to 5.5 min.", "BoltzTraP2, band interpolation and Boltzmann transport (20 atoms, 4 bands, 57 irreducible k-points): 2 s on 4 vCPUs (Intel Xeon).", "Together these used 87 vCPU-minutes."]}}